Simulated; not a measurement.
{"material": "Pnma Sb₂S₃(100) on I4/mmm Ba₄As₂O(001)", "family": "junctions of semiconductors and insulators", "design": {"substrate": "Ba4As2O", "film": "Sb2S3", "fit": 1}, "method": "One abrupt interface between two stoichiometric slabs in vacuum, at 0 K, with the film strained to the substrate. Indices are on the axes of each space group's standard setting. Each crystal was relaxed beforehand in r²SCAN+rVV10 in VASP. The learned potential PET-MAD ranked its faces and endings, and with D3 chose the arrangement, and but for magnetic metals and some other magnets set the film's thinning and inner displacements and each slab's far face, which DFT holds as they are. r²SCAN+rVV10 in our DFT code (PAW, 480 eV, dipole correction) relaxed up to 6 Å on each side of the interface, and the same atoms of each slab alone, for up to three pairs of endings. The values are those of the pair with the highest work of separation less the cost of its two cuts, which is the potential's less what the bare slabs gain in DFT. Band edges are those of the unstrained bulk crystals in HSE06, plus any spin–orbit shift from r²SCAN in VASP, lined up by the atoms' potentials in each slab's middle, and followed to the interface along any field there.", "check_against_measurements": {"summary": "The valence offsets were compared with published measurements on 103 pairs, whatever face was measured, and the conduction offsets on 40, many of them derived from measured gaps. They were 0.91 and 0.93 eV off (root mean square). Half of the valence offsets were within 0.38 eV, but 19 missed by over 1 eV, and the worst by 3.9 eV. Sorted afterwards, those with a face that is said to be made neutral by a partly filled plane, or with a warning of a field, did no better than predicting no change, and those with a gap of over 6 eV were about 1.2 eV off. The work and the dipole are unchecked. About a fifth of the library was added after this comparison: most of its magnets, ordered alloys and semimetals, every crystal of over 24 atoms, and those with Pr, Nd or a noble gas.", "properties": {"valence offset": {"bar": "missed, with a mean error in a change of 0.92 eV, against a bar of 0.35 and 1.76 for predicting no change", "least_change_taken_as_resolved": "0.95 eV"}, "conduction offset": {"bar": "missed, with a mean error in a change of 0.70 eV, against a bar of 0.35 and 1.42 for predicting no change", "least_change_taken_as_resolved": "0.95 eV"}}}, "known_limit": "Our DFT code often warns that a k-mesh, which is shifted off Γ, lacks the crystal's symmetry. For 107 bulk crystals with that warning, the HSE06 gaps were within 0.1 eV of VASP's. Its effect on the slabs is untested.", "warnings": ["Nothing tests how far the two crystals would react in time, or whether this interface could be grown. Other faces, endings or oxygen contents can give very different values."], "caution": "Some of these results are doubtful; see the notes after them.", "substrate": {"formula": "Ba4As2O", "space_group": "I4/mmm", "lattice_lengths_A": [5.136, 5.136, 17.242], "face": "(001)", "cells_in_the_ending": 1, "outer_planes_before_relaxing": "Ba, As at 0.7 Å", "on_the_relaxed_bare_face": "each element's outermost atom lies at a depth of 0.0 Å for Ba, 0.7 Å for As and 2.5 Å for O", "hse06_gap_eV": 1.13, "r2scan_rvv10_gap_without_spin_orbit_coupling_eV": 0.94, "spin_orbit_coupling_included": true, "bare_ionisation_energy_eV": 3.28, "bare_electron_affinity_eV": 2.15}, "film": {"formula": "Sb2S3", "space_group": "Pnma", "lattice_lengths_A": [11.443, 3.839, 11.22], "face": "(100)", "cells_in_the_ending": 1, "outer_planes_before_relaxing": "S, SbS at 0.8 Å, SbS at 1.9 Å, SbS at 2.8 Å", "on_the_relaxed_bare_face": "each element's outermost atom lies at a depth of 0.0 Å for S and 0.7 Å for Sb", "note": "The lattice lengths are the unstrained crystal's, and the bare levels the strained film's.", "hse06_gap_eV": 1.78, "r2scan_rvv10_gap_without_spin_orbit_coupling_eV": 1.47, "spin_orbit_coupling_included": true, "bare_ionisation_energy_eV": 5.78, "bare_electron_affinity_eV": 3.99}, "fit": "3 cells of Sb₂S₃(100) on 5 of Ba₄As₂O(001), with [010] along [2-10], in 131.9 Å² and 225 atoms; the film is strained by +2.4% and −0.3% in the plane and −0.7% along its normal", "values": {"valence_offset_eV": -1.25, "conduction_offset_eV": -0.6, "work_of_separation_J_per_m2": 0.81, "shortest_distance_across_A": 2.57, "interface_dipole_eV": 1.25, "alignment": "staggered (type II), with the lower conduction edge in Sb₂S₃ and the higher valence edge in Ba₄As₂O"}, "standard_errors": {}, "definitions": {"valence_offset_eV": "The film's valence edge less the substrate's.", "conduction_offset_eV": "The film's conduction edge less the substrate's.", "work_of_separation_J_per_m2": "The energy to part the interface into two relaxed slabs, with the film still strained.", "shortest_distance_across_A": "The shortest distance between an atom of the substrate and one of the film.", "interface_dipole_eV": "How far joining raises the film's levels against the substrate's, from where a common vacuum level puts them."}, "search": ["the learned potential PET-MAD, with D3's dispersion, relaxed 32 placings, and has a work of separation of 0.85 J/m² for this one", "Ba₄As₂O ends, before relaxing and in one cell of its face, in Ba, As at 0.7 Å", "Sb₂S₃ ends, before relaxing and in one cell of its face, in S, SbS at 0.8 Å, SbS at 1.9 Å, SbS at 2.8 Å"], "other_endings": [], "bonding": "shortest distance across 2.57 Å (Sb–As, the film's atom first); contacts within 1.17 times their covalent radii and 0.7 Å of both atoms' shortest: Sb–As 2.3 per nm² at 2.57–2.73 Å, S–Ba 9.9 per nm² at 3.06–3.71 Å, Sb–Ba 1.5 per nm² at 3.63–3.64 Å", "structure": {"cell_A": [[5.136, 10.272, 0.0], [-10.272, 5.136, 0.0], [0.0, 0.0, 60.48]], "symbols": "Ba As Ba Ba O As Ba Ba As Ba Ba O As Ba Ba As Ba Ba O As Ba Ba As Ba Ba O As Ba Ba As Ba Ba O As Ba Ba As Ba Ba O As Ba Ba As Ba Ba O As Ba Ba As Ba Ba O As Ba Ba As Ba Ba O As Ba Ba As Ba Ba O As Ba Ba As Ba Ba O As Ba Ba As Ba Ba O As Ba Ba As Ba Ba O As Ba Ba As Ba Ba O As Ba Ba As Ba Ba O As Ba S Sb S S Sb Sb S S Sb S S Sb S S Sb Sb S S Sb S S Sb S S Sb Sb S S Sb S S Sb S S Sb Sb S S Sb S S Sb S S Sb Sb S S Sb S S Sb S S Sb Sb S S Sb S S Sb S S Sb Sb S S Sb S S Sb S S Sb Sb S S Sb S S Sb S S Sb Sb S S Sb S S Sb S S Sb Sb S S Sb S S Sb S S Sb Sb S S Sb S S Sb S S Sb Sb S S Sb S", "substrate_atoms": 105, "positions_from_the_learned_potential_A": [[-5.13, 5.15, 6.53], [-2.57, 7.7, 7.26], [-2.57, 5.14, 9.5], [-5.14, 7.71, 9.51], [-5.13, 5.14, 9.09], [-2.57, 7.7, 12.0], [-5.14, 5.14, 12.68], [-2.57, 7.7, 15.26], [-5.14, 5.14, 15.94], [-5.14, 7.7, 18.28], [-2.57, 5.14, 18.28], [-2.57, 7.7, 18.28], [-5.14, 5.14, 20.62], [-2.57, 7.7, 21.3], [-5.14, 5.14, 23.88], [-2.57, 7.7, 24.56], [-2.5, 5.14, 26.91], [-5.09, 7.66, 26.76], [-5.11, 5.13, 26.51], [-2.4, 7.84, 29.11], [-4.44, 5.37, 30.26], [-5.13, 10.29, 6.53], [-2.57, 12.84, 7.26], [-2.57, 10.27, 9.5], [-5.14, 12.85, 9.51], [-5.13, 10.28, 9.09], [-2.57, 12.84, 12.0], [-5.14, 10.27, 12.68], [-2.57, 12.84, 15.26], [-5.14, 10.27, 15.94], [-5.14, 12.84, 18.28], [-2.57, 10.27, 18.28], [-2.57, 12.84, 18.28], [-5.14, 10.27, 20.62], [-2.57, 12.84, 21.3], [-5.14, 10.27, 23.88], [-2.57, 12.84, 24.56], [-2.55, 10.25, 26.69], [-5.32, 12.91, 26.96], [-5.17, 10.27, 26.87], [-2.59, 12.74, 28.86], [-5.01, 9.98, 29.77], [0.0, 0.01, 6.53], [-7.71, 7.7, 7.26], [-7.71, 5.14, 9.5], [-0.0, 2.57, 9.51], [-10.27, 5.14, 9.09], [-7.7, 7.7, 12.0], [0.0, 0.0, 12.68], [-7.7, 7.7, 15.26], [0.0, 0.0, 15.94], [0.0, 2.57, 18.28], [-7.7, 5.14, 18.28], [-7.7, 7.7, 18.28], [0.0, 0.0, 20.62], [-7.7, 7.7, 21.3], [0.0, 0.0, 23.88], [-7.7, 7.7, 24.56], [-7.73, 5.15, 26.87], [-0.12, 2.53, 27.18], [-0.02, 0.05, 26.48], [-7.53, 7.62, 29.17], [3.46, 10.44, 31.36], [0.0, 5.15, 6.53], [2.56, 7.7, 7.26], [2.57, 5.14, 9.5], [-0.0, 7.71, 9.51], [0.0, 5.14, 9.09], [2.57, 7.7, 12.0], [0.0, 5.14, 12.68], [2.57, 7.7, 15.26], [0.0, 5.14, 15.94], [0.0, 7.7, 18.28], [2.57, 5.14, 18.28], [2.57, 7.7, 18.28], [0.0, 5.14, 20.62], [2.57, 7.7, 21.3], [0.0, 5.14, 23.88], [2.57, 7.7, 24.56], [2.49, 5.11, 26.98], [0.07, 7.72, 26.96], [-0.0, 5.09, 26.48], [2.55, 7.77, 29.45], [-0.09, 6.37, 31.06], [0.0, 10.29, 6.53], [-2.57, 2.57, 7.26], [2.57, 10.27, 9.5], [-5.14, 2.57, 9.51], [0.0, 10.28, 9.09], [-2.57, 2.57, 12.0], [0.0, 10.27, 12.68], [-2.57, 2.57, 15.26], [0.0, 10.27, 15.94], [-5.14, 2.57, 18.28], [2.57, 10.27, 18.28], [-2.57, 2.57, 18.28], [0.0, 10.27, 20.62], [-2.57, 2.57, 21.3], [0.0, 10.27, 23.88], [-2.57, 2.57, 24.56], [2.53, 10.3, 27.04], [-5.06, 2.58, 26.87], [0.02, 10.26, 26.45], [-2.83, 2.46, 29.32], [-0.82, 10.61, 30.53], [0.67, 7.46, 53.95], [-1.69, 6.5, 53.28], [-7.87, 9.59, 53.24], [-2.51, 9.05, 52.19], [2.25, 6.67, 52.07], [-5.38, 8.35, 51.31], [-0.91, 6.11, 51.01], [-5.74, 10.66, 50.3], [-1.61, 8.59, 49.95], [-4.07, 7.68, 49.29], [1.99, 6.81, 48.29], [-7.55, 9.45, 47.64], [-1.4, 6.36, 47.38], [-5.11, 10.36, 46.55], [0.6, 7.5, 46.31], [-3.86, 7.62, 45.62], [1.85, 4.75, 45.38], [-1.86, 8.76, 44.54], [-5.99, 10.78, 44.29], [-5.26, 8.3, 43.63], [0.74, 7.45, 42.6], [-1.71, 6.5, 41.95], [-7.86, 9.62, 41.71], [-2.43, 9.04, 40.86], [2.13, 6.76, 40.62], [-5.39, 8.35, 39.94], [-0.83, 6.07, 39.69], [-5.68, 10.64, 38.87], [-1.55, 8.6, 38.6], [-4.0, 7.66, 37.96], [2.04, 6.75, 36.95], [-7.44, 9.09, 36.18], [-1.31, 6.35, 35.91], [-5.14, 10.17, 35.12], [0.77, 7.24, 34.9], [-3.15, 7.06, 34.15], [1.72, 4.82, 33.99], [-1.6, 8.72, 33.02], [-6.12, 10.87, 33.06], [-5.21, 7.93, 32.08], [-1.04, 4.04, 53.95], [-3.4, 3.08, 53.28], [-9.58, 6.17, 53.24], [-4.22, 5.63, 52.19], [0.54, 3.25, 52.07], [-7.09, 4.92, 51.31], [-2.62, 2.68, 51.01], [-7.45, 7.24, 50.3], [-3.33, 5.16, 49.95], [-5.79, 4.26, 49.29], [0.28, 3.38, 48.29], [-9.27, 6.03, 47.64], [-3.11, 2.93, 47.38], [-6.82, 6.93, 46.55], [-1.12, 4.08, 46.31], [-5.58, 4.2, 45.62], [0.14, 1.33, 45.38], [-3.58, 5.34, 44.54], [-7.7, 7.36, 44.29], [-6.97, 4.88, 43.63], [-0.98, 4.02, 42.6], [-3.42, 3.07, 41.95], [-9.57, 6.19, 41.71], [-4.14, 5.61, 40.86], [0.42, 3.33, 40.62], [-7.1, 4.93, 39.94], [-2.55, 2.65, 39.69], [-7.39, 7.21, 38.87], [-3.26, 5.18, 38.6], [-5.71, 4.24, 37.96], [0.39, 3.21, 36.93], [-9.0, 5.8, 36.05], [-3.05, 2.8, 35.93], [-6.97, 6.86, 35.05], [-0.88, 3.63, 34.88], [-6.06, 4.14, 34.28], [-0.1, 1.26, 34.0], [-2.59, 5.25, 32.68], [-7.55, 7.36, 31.73], [-6.95, 4.75, 31.97], [2.39, 10.88, 53.95], [0.02, 9.92, 53.28], [-6.16, 13.01, 53.24], [-0.8, 12.48, 52.19], [3.96, 10.1, 52.07], [-3.67, 11.77, 51.31], [0.8, 9.53, 51.01], [-4.02, 14.09, 50.3], [0.1, 12.01, 49.95], [-2.36, 11.11, 49.29], [3.7, 10.23, 48.29], [-5.84, 12.87, 47.64], [0.31, 9.78, 47.38], [-3.4, 13.78, 46.55], [2.31, 10.93, 46.31], [-2.15, 11.04, 45.62], [3.56, 8.18, 45.38], [-0.15, 12.18, 44.54], [-4.28, 14.2, 44.29], [-3.55, 11.73, 43.63], [2.45, 10.87, 42.6], [0.0, 9.92, 41.95], [-6.15, 13.04, 41.71], [-0.72, 12.46, 40.86], [3.85, 10.18, 40.62], [-3.68, 11.78, 39.94], [0.88, 9.5, 39.69], [-3.97, 14.06, 38.87], [0.16, 12.02, 38.6], [-2.29, 11.09, 37.96], [3.57, 10.01, 36.94], [-5.97, 12.79, 36.31], [0.21, 9.77, 36.04], [-3.04, 13.7, 35.1], [2.34, 10.83, 35.0], [-1.69, 10.68, 34.66], [3.69, 8.06, 33.88], [-0.2, 12.06, 33.25], [-3.79, 13.59, 30.92], [-3.61, 11.52, 32.17]], "relaxed_positions_A": [[-5.13, 5.15, 6.53], [-2.57, 7.7, 7.26], [-2.57, 5.14, 9.5], [-5.14, 7.71, 9.51], [-5.13, 5.14, 9.09], [-2.57, 7.7, 12.0], [-5.14, 5.14, 12.68], [-2.57, 7.7, 15.26], [-5.14, 5.14, 15.94], [-5.14, 7.7, 18.28], [-2.57, 5.14, 18.28], [-2.57, 7.7, 18.28], [-5.14, 5.14, 20.62], [-2.57, 7.7, 21.3], [-5.14, 5.14, 23.88], [-2.57, 7.7, 24.56], [-2.5, 5.07, 26.92], [-5.06, 7.64, 26.7], [-5.1, 5.11, 26.6], [-2.29, 7.83, 29.15], [-4.55, 5.35, 30.16], [-5.13, 10.29, 6.53], [-2.57, 12.84, 7.26], [-2.57, 10.27, 9.5], [-5.14, 12.85, 9.51], [-5.13, 10.28, 9.09], [-2.57, 12.84, 12.0], [-5.14, 10.27, 12.68], [-2.57, 12.84, 15.26], [-5.14, 10.27, 15.94], [-5.14, 12.84, 18.28], [-2.57, 10.27, 18.28], [-2.57, 12.84, 18.28], [-5.14, 10.27, 20.62], [-2.57, 12.84, 21.3], [-5.14, 10.27, 23.88], [-2.57, 12.84, 24.56], [-2.52, 10.24, 26.68], [-5.19, 12.88, 26.73], [-5.15, 10.23, 26.83], [-2.74, 12.76, 28.87], [-4.99, 9.98, 29.66], [0.0, 0.01, 6.53], [-7.71, 7.7, 7.26], [-7.71, 5.14, 9.5], [-0.0, 2.57, 9.51], [-10.27, 5.14, 9.09], [-7.7, 7.7, 12.0], [0.0, 0.0, 12.68], [-7.7, 7.7, 15.26], [0.0, 0.0, 15.94], [0.0, 2.57, 18.28], [-7.7, 5.14, 18.28], [-7.7, 7.7, 18.28], [0.0, 0.0, 20.62], [-7.7, 7.7, 21.3], [0.0, 0.0, 23.88], [-7.7, 7.7, 24.56], [-7.73, 5.16, 26.89], [-0.09, 2.52, 27.2], [-0.01, 0.08, 26.49], [-7.43, 7.64, 29.23], [3.32, 10.68, 31.62], [0.0, 5.15, 6.53], [2.56, 7.7, 7.26], [2.57, 5.14, 9.5], [-0.0, 7.71, 9.51], [0.0, 5.14, 9.09], [2.57, 7.7, 12.0], [0.0, 5.14, 12.68], [2.57, 7.7, 15.26], [0.0, 5.14, 15.94], [0.0, 7.7, 18.28], [2.57, 5.14, 18.28], [2.57, 7.7, 18.28], [0.0, 5.14, 20.62], [2.57, 7.7, 21.3], [0.0, 5.14, 23.88], [2.57, 7.7, 24.56], [2.52, 5.07, 26.9], [0.01, 7.69, 26.81], [0.02, 5.08, 26.51], [3.2, 7.73, 29.67], [-0.3, 6.31, 31.22], [0.0, 10.29, 6.53], [-2.57, 2.57, 7.26], [2.57, 10.27, 9.5], [-5.14, 2.57, 9.51], [0.0, 10.28, 9.09], [-2.57, 2.57, 12.0], [0.0, 10.27, 12.68], [-2.57, 2.57, 15.26], [0.0, 10.27, 15.94], [-5.14, 2.57, 18.28], [2.57, 10.27, 18.28], [-2.57, 2.57, 18.28], [0.0, 10.27, 20.62], [-2.57, 2.57, 21.3], [0.0, 10.27, 23.88], [-2.57, 2.57, 24.56], [2.57, 10.28, 27.05], [-5.11, 2.56, 26.84], [0.05, 10.24, 26.47], [-2.88, 2.48, 29.33], [-0.96, 10.76, 30.57], [0.63, 7.52, 54.0], [-1.73, 6.56, 53.33], [-7.91, 9.65, 53.29], [-2.55, 9.12, 52.23], [2.21, 6.74, 52.12], [-5.42, 8.41, 51.35], [-0.95, 6.17, 51.06], [-5.78, 10.73, 50.34], [-1.65, 8.65, 50.0], [-4.11, 7.75, 49.33], [1.95, 6.87, 48.34], [-7.59, 9.52, 47.68], [-1.44, 6.42, 47.43], [-5.15, 10.42, 46.6], [0.56, 7.57, 46.35], [-3.9, 7.68, 45.66], [1.81, 4.82, 45.42], [-1.9, 8.82, 44.59], [-6.03, 10.85, 44.34], [-5.3, 8.37, 43.68], [0.69, 7.51, 42.65], [-1.75, 6.56, 42.0], [-7.9, 9.68, 41.75], [-2.47, 9.1, 40.91], [2.09, 6.82, 40.67], [-5.43, 8.42, 39.98], [-0.87, 6.14, 39.74], [-5.72, 10.7, 38.91], [-1.59, 8.66, 38.65], [-4.04, 7.73, 38.0], [2.04, 6.81, 37.0], [-7.56, 9.12, 36.22], [-1.37, 6.32, 35.99], [-5.19, 10.21, 35.1], [0.7, 7.2, 34.98], [-3.46, 7.23, 33.94], [1.57, 4.87, 34.07], [-1.67, 8.77, 32.99], [-6.08, 10.94, 32.99], [-5.07, 7.97, 32.04], [-1.08, 4.1, 54.0], [-3.45, 3.14, 53.33], [-9.62, 6.23, 53.29], [-4.26, 5.69, 52.23], [0.5, 3.31, 52.12], [-7.13, 4.99, 51.35], [-2.66, 2.75, 51.06], [-7.49, 7.3, 50.34], [-3.37, 5.23, 50.0], [-5.83, 4.32, 49.33], [0.24, 3.45, 48.34], [-9.31, 6.09, 47.68], [-3.15, 3.0, 47.43], [-6.86, 7.0, 46.6], [-1.16, 4.14, 46.35], [-5.62, 4.26, 45.66], [0.1, 1.39, 45.42], [-3.62, 5.4, 44.59], [-7.74, 7.42, 44.34], [-7.01, 4.94, 43.68], [-1.02, 4.09, 42.65], [-3.46, 3.14, 42.0], [-9.61, 6.26, 41.75], [-4.18, 5.68, 40.91], [0.38, 3.4, 40.67], [-7.14, 4.99, 39.98], [-2.59, 2.72, 39.74], [-7.43, 7.28, 38.91], [-3.3, 5.24, 38.65], [-5.75, 4.3, 38.0], [0.34, 3.24, 37.01], [-9.04, 5.8, 36.01], [-3.13, 2.87, 36.07], [-6.97, 6.92, 35.09], [-0.99, 3.82, 35.02], [-6.12, 4.28, 34.17], [-0.1, 1.34, 34.01], [-2.77, 5.28, 32.69], [-7.49, 7.3, 31.8], [-7.02, 4.81, 31.92], [2.35, 10.95, 54.0], [-0.02, 9.99, 53.33], [-6.2, 13.08, 53.29], [-0.84, 12.54, 52.23], [3.92, 10.16, 52.12], [-3.71, 11.83, 51.35], [0.76, 9.6, 51.06], [-4.06, 14.15, 50.34], [0.06, 12.07, 50.0], [-2.4, 11.17, 49.33], [3.66, 10.29, 48.34], [-5.88, 12.94, 47.68], [0.27, 9.85, 47.43], [-3.44, 13.84, 46.6], [2.27, 10.99, 46.35], [-2.19, 11.11, 45.66], [3.52, 8.24, 45.42], [-0.19, 12.25, 44.59], [-4.32, 14.27, 44.34], [-3.59, 11.79, 43.68], [2.41, 10.94, 42.65], [-0.04, 9.99, 42.0], [-6.19, 13.1, 41.75], [-0.76, 12.52, 40.91], [3.81, 10.24, 40.67], [-3.72, 11.84, 39.98], [0.84, 9.56, 39.74], [-4.01, 14.12, 38.91], [0.12, 12.09, 38.65], [-2.33, 11.15, 38.0], [3.59, 10.02, 36.96], [-5.96, 12.76, 36.26], [0.17, 9.86, 36.1], [-3.04, 13.75, 35.1], [2.32, 10.92, 35.11], [-1.7, 10.72, 34.66], [3.62, 8.09, 33.88], [-0.23, 12.13, 33.27], [-4.56, 13.52, 30.52], [-3.82, 11.66, 32.07]], "largest_force_eV_per_A": 0.053}, "notes_on_the_results": {"warnings": ["The slab of Ba₄As₂O carries a field, by which its levels are put 0.16 eV higher at the interface than in its middle. The values are less sure for that.", "The joined cell has rearranged, moving an atom of Ba in Ba₄As₂O by 2.5 Å and an atom of Sb in Sb₂S₃ by 2.6 Å, and another search could end elsewhere.", "The crystals have begun to react or mix, and the values include that. These atoms have lost at least half of their shortest bonds to their own crystal, and are bonded to the other: 3 Ba of Ba₄As₂O (from O to S) and 2 Sb of Sb₂S₃ (from S to As)."]}, "run_times": ["structure search with the learned potential PET-MAD and D3 (225 atoms): 815 s on 16 vCPUs (AMD EPYC).", "r²SCAN+rVV10 potentials and edges of a bulk crystal in our DFT code, 2 runs (7 to 20 atoms): 6 s each on 16 vCPUs (AMD EPYC).", "HSE06 band edges of a bulk crystal in our DFT code, 2 runs (7 to 20 atoms): 10 to 18 s each on 16 vCPUs (AMD EPYC).", "r²SCAN+rVV10 relaxation of a slab in our DFT code, 3 runs (105 to 225 atoms): 240 to 1,729 s each on 16 vCPUs (AMD EPYC, Intel Xeon).", "r²SCAN+rVV10 single point of a slab in our DFT code, 3 runs (105 to 225 atoms): 55 to 388 s each on 16 vCPUs (AMD EPYC, Intel Xeon)."]}